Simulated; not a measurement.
{"material": "amorphous Ge₁₉Se₆₉.₇Te₁₁.₃", "family": "chalcogenide glasses", "design": {"Ge": 19, "As": 0, "Sb": 0, "Si": 0, "Ga": 0, "chalcogens": {"Se": 86, "Te": 14}}, "nominal_atomic_percent": {"Ge": 19, "Se": 69.66, "Te": 11.34}, "method": "One small cell of this glass, which a learned potential quenched from the melt. r²SCAN-D3 in the DFT code relaxed the atoms without spin, in a cell whose volume the potential had set, and HSE06 was run on the result. A gap lies between a cell's highest filled and lowest empty levels at Γ. The gap without tail states leaves about four orbitals per hundred atoms out of each band. The formation energy is from the elements' crystals, with no correction. The quench is many orders of magnitude faster than any real melt's, and the glass has no hydrogen or pores, so a deposited film may be denser or lighter. This composition may crystallise or unmix when it is really melted. In tests r²SCAN-D3 lowered the potential's resting cells by 20 to 75 meV/atom, so the potential's structures are approximate.", "check_against_measurements": "None of these values has been checked against measurements.", "atoms_in_the_cell": {"Ge": 15, "Se": 55, "Te": 9}, "shows_crystalline_order": false, "formation_energy_ev_per_atom": -0.08, "r2scan_gap_ev": 1.2, "r2scan_gap_without_tail_states_ev": 1.651, "hse06_gap_ev": 1.754, "hse06_gap_without_tail_states_ev": 2.226, "relaxation": {"converged": true, "steps": 34, "energy_change_ev": -2.811, "largest_force_left_ev_per_angstrom": 0.04}, "structure_from_the_learned_potential": {"cubic_cell_side_angstrom": 13.755, "positions_angstrom": {"Ge": [[2.357, 8.461, 0.338], [3.001, 1.371, 1.28], [4.859, 7.412, 8.501], [8.368, 6.537, 8.346], [11.013, 5.51, 7.153], [11.045, 11.911, 3.692], [11.905, 11.591, 9.201], [12.826, 9.55, 2.093], [13.612, 4.819, 5.615], [4.429, 10.503, 2.235], [6.853, 6.314, 2.306], [7.951, 9.75, 2.613], [3.178, 2.725, 11.682], [4.715, 5.523, 0.132], [4.004, 13.401, 4.425]], "Se": [[4.526, 9.629, 7.672], [6.352, 6.209, 7.144], [5.66, 7.347, 10.724], [9.792, 11.196, 10.249], [13.304, 8.61, 10.357], [8.914, 3.597, 11.984], [3.398, 8.364, 2.456], [9.841, 7.543, 6.781], [13.305, 2.462, 11.093], [2.749, 6.424, 12.938], [6.877, 8.069, 3.914], [13.28, 6.032, 7.637], [8.803, 11.286, 4.257], [12.022, 5.769, 11.96], [9.568, 1.282, 2.857], [0.526, 6.103, 3.705], [11.352, 0.489, 4.15], [11.405, 3.991, 5.357], [8.394, 1.738, 13.32], [11.534, 13.06, 7.359], [6.472, 10.731, 1.046], [8.453, 2.396, 5.836], [2.172, 3.539, 1.751], [5.612, 1.267, 3.778], [5.222, 3.64, 12.506], [7.762, 4.477, 4.961], [4.75, 11.162, 4.488], [2.828, 11.687, 0.902], [13.722, 8.553, 0.152], [1.228, 4.1, 11.372], [2.853, 6.11, 8.326], [10.433, 1.288, 0.665], [13.414, 12.53, 10.79], [11.193, 7.683, 10.876], [7.994, 7.657, 10.42], [11.82, 11.612, 1.479], [12.678, 5.263, 2.171], [13.025, 2.303, 8.765], [9.611, 4.562, 8.821], [3.161, 10.257, 12.76], [6.608, 6.976, 0.048], [6.422, 1.66, 6.833], [10.947, 1.215, 8.637], [2.469, 0.745, 12.808], [11.068, 8.12, 2.94], [5.36, 1.074, 1.428], [8.661, 4.805, 2.746], [9.548, 8.607, 1.232], [1.493, 3.14, 5.955], [12.548, 10.901, 5.29], [12.84, 9.61, 8.28], [3.74, 2.002, 9.46], [0.511, 9.968, 3.929], [4.844, 5.014, 2.446], [3.67, 0.151, 6.73]], "Te": [[5.8, 11.097, 9.319], [1.463, 12.699, 7.077], [1.793, 13.664, 3.108], [6.197, 2.602, 9.241], [1.904, 12.01, 9.723], [3.453, 4.766, 6.229], [13.435, 2.925, 1.49], [8.31, 11.132, 8.185], [10.165, 5.126, 13.619]]}}, "structure_relaxed_by_dft": {"cubic_cell_side_angstrom": 13.755, "positions_angstrom": {"Ge": [[2.458, 8.378, 0.33], [2.982, 1.38, 1.12], [5.292, 7.404, 8.718], [8.536, 6.53, 8.764], [11.094, 5.911, 7.071], [10.935, 11.674, 3.541], [11.985, 11.784, 9.406], [12.8, 9.195, 2.081], [13.615, 5.08, 5.44], [4.26, 10.633, 2.224], [6.682, 6.117, 2.482], [7.785, 9.617, 2.607], [3.218, 2.767, 11.54], [4.8, 5.44, 0.091], [3.637, 13.507, 4.444]], "Se": [[6.078, 9.15, 7.291], [6.51, 5.378, 8.347], [5.829, 7.85, 10.985], [9.94, 11.851, 10.633], [13.122, 8.974, 10.932], [9.201, 3.136, 11.642], [3.33, 8.442, 2.513], [9.46, 7.614, 6.849], [13.33, 2.624, 11.198], [3.089, 6.578, 12.676], [6.719, 7.987, 3.988], [13.264, 6.863, 6.965], [8.639, 11.312, 4.061], [12.017, 5.792, 12.013], [9.767, 1.234, 2.484], [0.252, 5.886, 3.204], [11.33, 0.276, 3.882], [11.421, 4.151, 5.502], [8.481, 1.471, 13.095], [11.81, 13.125, 7.426], [6.306, 10.579, 1.002], [8.158, 2.553, 6.314], [2.06, 3.554, 1.266], [5.125, 1.559, 3.931], [5.271, 3.677, 12.341], [7.691, 4.674, 5.467], [4.589, 11.323, 4.459], [2.599, 11.698, 0.862], [0.117, 8.029, 0.322], [1.267, 4.185, 11.349], [2.971, 7.002, 8.399], [10.421, 0.521, 0.256], [13.663, 12.788, 10.763], [11.13, 8.027, 11.702], [8.151, 8.133, 10.524], [11.815, 11.25, 1.382], [12.383, 4.709, 2.029], [13.119, 2.629, 8.759], [10.25, 4.926, 9.062], [3.26, 10.186, 12.83], [6.862, 6.604, 0.179], [6.242, 1.185, 6.759], [11.176, 1.423, 8.431], [2.804, 0.658, 12.601], [10.95, 7.717, 2.642], [5.272, 1.123, 1.638], [8.375, 4.607, 3.14], [9.351, 8.538, 1.158], [1.873, 3.925, 6.13], [12.13, 10.372, 5.171], [12.57, 9.574, 8.721], [3.639, 2.322, 9.265], [0.335, 9.742, 4.012], [4.546, 5.028, 2.433], [2.872, 0.183, 6.643]], "Te": [[5.952, 11.325, 8.686], [1.815, 11.639, 7.202], [1.58, 0.034, 2.878], [5.95, 1.123, 9.287], [2.005, 11.588, 9.874], [3.107, 6.117, 5.989], [13.474, 2.626, 0.85], [8.505, 12.281, 8.499], [10.217, 4.803, 13.386]]}}, "run_times": ["a learned potential's quench at 0.5 K/ps in LAMMPS, 4 melts to a run, 4 runs (399 to 401 atoms): 5,923 to 7,379 s each on 4 vCPUs (AMD EPYC).", "a learned potential's quench of 6 small cells in LAMMPS (79 atoms): 308 s on 4 vCPUs (AMD EPYC).", "r²SCAN-D3 relaxation, 6 runs (79 atoms): 323 to 891 s each on 16 vCPUs (AMD EPYC).", "r²SCAN-D3 single point, 6 runs (79 atoms): 10 to 37 s each on 16 vCPUs (AMD EPYC, Intel Xeon).", "HSE06 single point, 6 runs (79 atoms): 30 to 80 s each on 16 vCPUs (AMD EPYC, Intel Xeon)."]}